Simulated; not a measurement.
{"material": "P4/mmm MnIr(112) on Pnma GdGaO₃(100)", "family": "metals on semiconductors and insulators", "design": {"substrate": "GdGaO3", "film": "MnIr", "fit": 1}, "method": "One abrupt interface between two stoichiometric slabs in vacuum, at 0 K, with the film strained to the substrate. Indices are on the axes of each space group's standard setting. Each crystal was relaxed beforehand in r²SCAN+rVV10 in VASP. The learned potential PET-MAD ranked its faces and endings, and with D3 chose the arrangement, and but for magnetic metals and some other magnets set the film's thinning and inner displacements and each slab's far face, which DFT holds as they are. r²SCAN+rVV10 in our DFT code (PAW, 480 eV, dipole correction) relaxed up to 6 Å on each side of the interface, and the same atoms of each slab alone, for up to three pairs of endings. The values are those of the pair with the highest work of separation less the cost of its two cuts, which is the potential's less what the bare slabs gain in DFT. Band edges are those of the unstrained bulk crystals in HSE06, plus any spin–orbit shift from r²SCAN in VASP, lined up by the atoms' potentials in each slab's middle, and followed to the interface along any field there.", "check_against_measurements": {"summary": "The barriers were compared with published measurements on 249 pairs, whatever face was measured and with a pair's two barriers related by its measured gap, and were 0.45 eV off for electrons and 0.53 for holes (root mean square), with the largest misses on wide gaps. Their differences between two substrates under one metal beat predicting none, though for electrons only narrowly without the gaps of over 5 eV, but those between two metals on one substrate didn't: they were 0.44 eV off against 0.38, though 70% of those measured at 0.2 eV or more had the right sign. The works were compared with those of 62 pairs, mostly from liquid drops on ceramics or glass and then raised by 28% (the median by which the solid metals' calculated surface energies exceed their liquids' measured surface tensions), and were 0.76 J/m² too high on average, most of all on nitrides, SiC and diamond, and their differences were worse than predicting none (1.04 against 0.54 J/m²). The dipole is unchecked. Where two metals' barriers were calculated to differ by 0.65 eV or more, the measured difference was typically a third of that, so a ranking of metals is the calculation's, and may not hold in real contacts. The 25 electron barriers that were calculated at 0.6 eV or less, with 1.5 eV or more for holes, were 0.5 eV too low on average. About a fifth of the library was added after this comparison: most of its magnets, ordered alloys and semimetals, every crystal of over 24 atoms, and those with Pr, Nd or a noble gas. Eleven electron barriers with those metals, seven of them Cr's, were then 0.77 eV off, or 0.43 without Cr on BN, which was 2.2 eV too low. Three more were stopped unfinished.", "properties": {"electron barrier": {"bar": "missed, with an error in a change of substrate of 0.63 eV, against a bar of 0.40 and 1.31 for predicting no change", "least_change_taken_as_resolved": "0.65 eV"}, "hole barrier": {"bar": "missed, with an error in a change of substrate of 0.80 eV, against a bar of 0.40 and 1.71 for predicting no change", "least_change_taken_as_resolved": "0.8 eV"}}, "failed": {"a barrier's change between two metals on one substrate": "an error of 0.44 eV, against a bar of 0.40 and 0.38 for predicting no change", "work of separation": "an error in a change of 1.04 J/m², against a bar of 0.45 and 0.54 for predicting no change"}}, "known_limit": "Against measurements of liquid metals on crystals with a gap, this method's works of separation did worse than predicting no change. They are those of ideal, clean faces, and can be many times the measured ones, above all on diamond, SiC and nitrides. Where our DFT code holds a lanthanide's 4f shell in the core, it uses pslibrary's PAW files with an added f projector. That projector was set by agreement with VASP, so a repeat in VASP isn't wholly independent.", "warnings": ["r²SCAN often makes a magnetic metal's moments too large, as it may MnIr's.", "The 4f electrons of Gd are held in the core, as for a trivalent atom, by pslibrary's PAW files with an added f projector that was set by agreement with VASP.", "Nothing tests how far the two crystals would react in time, or whether this interface could be grown. Other faces, endings or oxygen contents can give very different values."], "substrate": {"formula": "GdGaO3", "space_group": "Pnma", "lattice_lengths_A": [5.528, 7.578, 5.285], "face": "(100)", "cells_in_the_ending": 1, "outer_planes_before_relaxing": "O₂, GdO at 0.8 Å, Ga₂O at 1.2 Å, Gd at 1.5 Å", "on_the_relaxed_bare_face": "each element's outermost atom lies at a depth of 0.0 Å for O, 0.6 Å for Gd and 1.0 Å for Ga", "hse06_gap_eV": 5.82, "r2scan_rvv10_gap_without_spin_orbit_coupling_eV": 4.77, "spin_orbit_coupling_included": true, "bare_ionisation_energy_eV": 7.8, "bare_electron_affinity_eV": 1.98}, "film": {"formula": "MnIr", "space_group": "P4/mmm", "lattice_lengths_A": [2.728, 2.728, 3.598], "face": "(112)", "cells_in_the_ending": 1, "outer_planes_before_relaxing": "MnIr, MnIr at 1.3 Å, MnIr at 2.6 Å", "on_the_relaxed_bare_face": "each element's outermost atom lies at a depth of 0.0 Å for Mn and 0.2 Å for Ir", "note": "The lattice lengths are the unstrained crystal's, and the bare levels the strained film's.", "bare_work_function_eV": 4.33}, "fit": "2 cells of MnIr(112) on 1 of GdGaO₃(100), with [11-1] along [001], in 40.1 Å² and 106 atoms; the film is strained by +0.2% and −1.8% in the plane and +0.9% along its normal", "values": {"electron_barrier_eV": 2.69, "hole_barrier_eV": 3.13, "work_of_separation_J_per_m2": 2.16, "shortest_distance_across_A": 1.84, "interface_dipole_eV": -0.34}, "standard_errors": {}, "definitions": {"electron_barrier_eV": "The substrate's conduction edge less the Fermi level.", "hole_barrier_eV": "The Fermi level less the substrate's valence edge.", "work_of_separation_J_per_m2": "The energy to part the interface into two relaxed slabs, with the film still strained.", "shortest_distance_across_A": "The shortest distance between an atom of the substrate and one of the film.", "interface_dipole_eV": "How far joining raises the film's levels against the substrate's, from where a common vacuum level puts them."}, "search": ["the learned potential PET-MAD, with D3's dispersion, relaxed 32 placings, and has a work of separation of 2.92 J/m² for this one", "GdGaO₃ ends, before relaxing and in one cell of its face, in O₂, GdO at 0.8 Å, Ga₂O at 1.2 Å, Gd at 1.5 Å", "MnIr ends, before relaxing and in one cell of its face, in MnIr, MnIr at 1.3 Å, MnIr at 2.6 Å", "MnIr's (112) is (101) on the fcc-like axes that are often used for it", "the potential has no spin, and was given Y in place of Gd and V in place of Mn", "in the search, magnetic MnIr kept its bulk's structure throughout"], "other_endings": [], "bonding": "shortest distance across 1.84 Å (Mn–O, the film's atom first); contacts within 1.17 times their covalent radii and 0.7 Å of both atoms' shortest: Mn–O 5.0 per nm² at 1.84 Å, Ir–Ga 5.0 per nm² at 2.82–2.83 Å, Ir–Gd 5.0 per nm² at 3.44 Å, Mn–Gd 2.5 per nm² at 3.70 Å", "magnetism": ["bulk MnIr is antiferromagnetic, with 3.4 µB on Mn, which came lowest from 6 collinear starts in VASP's r²SCAN before it was relaxed, by 252 meV for each magnetic atom; longer and non-collinear orders weren't tried, and the real crystal's may differ", "in our DFT code's spheres, which differ from VASP's, its magnetic atoms nearest the interface have 3.0 µB on Mn, against 4.0 µB on Mn at the bare face; inside the slab they have 3.3 µB on Mn", "MnIr's cells are counted as magnetic ones, and its slab's moments needn't cancel", "with spins started as in the bulk, the joined cell has 8.2 µB, and its parts 7.9"], "moments_of_the_structures_atoms_bohr_magnetons": [-0.0, -0.0, 0.0, 0.0, 0.0, 0.0, -0.0, 0.0, -0.0, -0.0, -0.0, -0.0, 0.0, -0.0, 0.0, 0.0, -0.0, 0.0, 0.0, 0.0, -0.0, -0.0, 0.0, 0.0, 0.0, 0.0, -0.0, 0.0, 0.0, 0.0, 0.0, 0.0, 0.0, 0.0, 0.0, 0.0, 0.0, 0.0, 0.0, 0.0, 0.0, 0.0, 0.0, 0.0, 0.0, 0.0, 0.0, 0.0, 0.0, 0.0, 0.0, 0.0, 0.0, 0.0, 0.0, 0.0, 0.0, -0.0, 0.0, 0.0, 0.01, 0.01, 0.0, 0.0, 0.01, 0.01, 0.01, 0.01, 0.04, 0.04, 3.97, 0.0, -3.53, 0.05, 3.37, -0.02, -3.39, 0.0, 3.33, -0.02, -3.37, -0.01, 3.44, -0.02, -3.52, 0.03, 2.95, 0.1, 3.97, 0.0, -3.53, 0.04, 3.37, -0.02, -3.38, -0.0, 3.33, -0.02, -3.35, 0.02, 3.44, -0.02, -3.45, 0.06, 2.95, 0.1], "structure": {"cell_A": [[5.285, 0.0, 0.0], [0.0, 7.578, 0.0], [0.0, 0.0, 44.8]], "symbols": "O O Gd O Ga Ga O Gd O O O O Gd O Ga Ga O Gd O O O O Gd O Ga Ga O Gd O O O O Gd O Ga Ga O Gd O O O O Gd O Ga Ga O Gd O O O O Gd O Ga Ga O Gd O O O O Gd O Ga Ga O Gd O O Mn Ir Mn Ir Mn Ir Mn Ir Mn Ir Mn Ir Mn Ir Mn Ir Mn Ir Mn Ir Mn Ir Mn Ir Mn Ir Mn Ir Mn Ir Mn Ir Mn Ir Mn Ir", "substrate_atoms": 70, "positions_from_the_learned_potential_A": [[3.55, 3.64, 7.07], [3.55, 0.15, 7.07], [2.8, 5.69, 7.7], [0.56, 1.9, 7.68], [5.17, 0.13, 8.03], [5.17, 3.66, 8.03], [4.97, 5.68, 8.03], [2.69, 1.9, 8.16], [1.57, 4.18, 9.0], [1.57, 7.18, 9.0], [4.28, 3.39, 9.7], [4.28, 0.39, 9.7], [0.15, 5.68, 10.32], [2.08, 1.9, 10.47], [2.63, 0.02, 10.67], [2.63, 3.77, 10.67], [3.18, 5.68, 10.8], [5.2, 1.89, 11.08], [1.07, 4.2, 11.8], [1.07, 7.16, 11.8], [3.69, 3.4, 12.34], [3.69, 0.39, 12.34], [2.55, 5.68, 13.1], [0.53, 1.89, 13.28], [0.0, 0.0, 13.45], [0.0, 3.79, 13.45], [4.76, 5.68, 13.61], [2.73, 1.89, 13.79], [1.6, 4.18, 14.55], [1.6, 7.19, 14.55], [4.24, 3.4, 15.11], [4.24, 0.39, 15.11], [0.09, 5.68, 15.86], [2.12, 1.89, 16.04], [2.64, 0.0, 16.21], [2.64, 3.79, 16.21], [3.17, 5.68, 16.38], [5.2, 1.89, 16.56], [1.05, 4.18, 17.32], [1.05, 7.19, 17.32], [3.69, 3.4, 17.87], [3.69, 0.39, 17.87], [2.55, 5.68, 18.63], [0.53, 1.89, 18.81], [0.0, 0.0, 18.97], [0.0, 3.79, 18.97], [4.76, 5.68, 19.14], [2.73, 1.89, 19.32], [1.6, 4.18, 20.08], [1.6, 7.19, 20.08], [4.23, 3.38, 20.63], [4.23, 0.41, 20.64], [0.09, 5.68, 21.38], [2.09, 1.89, 21.56], [2.63, 0.01, 21.71], [2.63, 3.79, 21.71], [3.19, 5.68, 21.89], [5.19, 1.89, 22.09], [1.04, 4.19, 22.81], [1.03, 7.17, 22.81], [3.71, 3.38, 23.37], [3.71, 0.4, 23.38], [2.6, 5.69, 24.06], [0.49, 1.9, 24.3], [5.28, 7.54, 24.53], [5.28, 3.83, 24.53], [4.75, 5.68, 24.6], [2.7, 1.9, 24.72], [1.82, 4.0, 25.34], [1.82, 7.37, 25.34], [2.35, 3.79, 37.73], [4.99, 3.79, 37.73], [0.94, 5.68, 36.41], [3.58, 5.68, 36.41], [4.81, 3.79, 35.08], [2.17, 3.79, 35.08], [3.4, 5.68, 33.75], [0.75, 5.68, 33.75], [1.98, 3.79, 32.42], [4.63, 3.79, 32.42], [0.57, 5.68, 31.1], [3.21, 5.68, 31.1], [4.44, 3.79, 29.77], [1.8, 3.79, 29.77], [3.03, 5.68, 28.44], [0.39, 5.68, 28.44], [1.62, 3.79, 27.11], [4.26, 3.79, 27.11], [2.35, 7.58, 37.73], [4.99, 7.58, 37.73], [0.94, 1.89, 36.41], [3.58, 1.89, 36.41], [4.81, 7.58, 35.08], [2.17, 7.58, 35.08], [3.4, 1.89, 33.75], [0.75, 1.89, 33.75], [1.98, 7.58, 32.42], [4.63, 7.58, 32.42], [0.57, 1.89, 31.1], [3.21, 1.89, 31.1], [4.44, 7.58, 29.77], [1.8, 7.58, 29.77], [3.03, 1.89, 28.44], [0.39, 1.89, 28.44], [1.62, 7.58, 27.11], [4.26, 7.58, 27.11]], "relaxed_positions_A": [[3.55, 3.64, 7.07], [3.55, 0.15, 7.07], [2.8, 5.69, 7.7], [0.56, 1.9, 7.68], [5.17, 0.13, 8.03], [5.17, 3.66, 8.03], [4.97, 5.68, 8.03], [2.69, 1.9, 8.16], [1.57, 4.18, 9.0], [1.57, 7.18, 9.0], [4.28, 3.39, 9.7], [4.28, 0.39, 9.7], [0.15, 5.68, 10.32], [2.08, 1.9, 10.47], [2.63, 0.02, 10.67], [2.63, 3.77, 10.67], [3.18, 5.68, 10.8], [5.2, 1.89, 11.08], [1.07, 4.2, 11.8], [1.07, 7.16, 11.8], [3.69, 3.4, 12.34], [3.69, 0.39, 12.34], [2.55, 5.68, 13.1], [0.53, 1.89, 13.28], [0.0, 0.0, 13.45], [0.0, 3.79, 13.45], [4.76, 5.68, 13.61], [2.73, 1.89, 13.79], [1.6, 4.18, 14.55], [1.6, 7.19, 14.55], [4.24, 3.4, 15.11], [4.24, 0.39, 15.11], [0.09, 5.68, 15.86], [2.12, 1.89, 16.04], [2.64, 0.0, 16.21], [2.64, 3.79, 16.21], [3.17, 5.68, 16.38], [5.2, 1.89, 16.56], [1.05, 4.18, 17.32], [1.05, 7.19, 17.32], [3.69, 3.4, 17.87], [3.69, 0.39, 17.87], [2.55, 5.68, 18.63], [0.53, 1.89, 18.81], [0.0, 0.0, 18.97], [0.0, 3.79, 18.97], [4.76, 5.68, 19.14], [2.73, 1.89, 19.32], [1.6, 4.18, 20.08], [1.6, 7.19, 20.08], [4.23, 3.4, 20.63], [4.23, 0.39, 20.63], [0.09, 5.68, 21.39], [2.14, 1.9, 21.6], [2.64, 0.0, 21.73], [2.64, 3.79, 21.72], [3.16, 5.68, 21.88], [5.2, 1.89, 22.11], [1.05, 4.16, 22.82], [1.05, 7.21, 22.82], [3.72, 3.4, 23.4], [3.72, 0.39, 23.4], [2.59, 5.68, 24.11], [0.45, 1.89, 24.37], [5.3, 7.53, 24.54], [5.3, 3.84, 24.54], [4.77, 5.68, 24.62], [2.68, 1.89, 24.78], [1.77, 3.99, 25.39], [1.77, 7.38, 25.39], [2.35, 3.79, 37.78], [5.0, 3.79, 37.78], [0.94, 5.68, 36.46], [3.58, 5.68, 36.46], [4.81, 3.79, 35.13], [2.17, 3.79, 35.13], [3.4, 5.68, 33.8], [0.76, 5.68, 33.8], [1.98, 3.79, 32.47], [4.63, 3.79, 32.47], [0.58, 5.68, 31.13], [3.22, 5.68, 31.15], [4.47, 3.79, 29.85], [1.81, 3.79, 29.81], [3.09, 5.68, 28.49], [0.38, 5.68, 28.45], [1.7, 3.85, 27.22], [4.33, 3.71, 27.19], [2.35, 7.58, 37.78], [5.0, 7.58, 37.78], [0.94, 1.89, 36.46], [3.58, 1.89, 36.46], [4.81, 7.58, 35.13], [2.17, 7.58, 35.13], [3.4, 1.89, 33.8], [0.76, 1.89, 33.8], [1.98, 7.58, 32.47], [4.63, 7.58, 32.47], [0.58, 1.89, 31.13], [3.21, 1.89, 31.15], [4.47, 7.58, 29.85], [1.81, 7.58, 29.81], [3.05, 1.89, 28.47], [0.41, 1.89, 28.48], [1.7, 7.51, 27.22], [4.33, 7.65, 27.19]], "largest_force_eV_per_A": 0.043}, "run_times": ["structure search with the learned potential PET-MAD and D3 (106 atoms): 258 s on 16 vCPUs (AMD EPYC).", "r²SCAN+rVV10 potentials and edges of a bulk crystal in our DFT code (20 atoms): 6 s on 16 vCPUs (AMD EPYC).", "HSE06 band edges of a bulk crystal in our DFT code (20 atoms): 21 s on 60 vCPUs (AMD EPYC).", "r²SCAN+rVV10 relaxation of a slab in our DFT code, 2 runs (70 to 106 atoms): 117 to 1,165 s each on 16 vCPUs (AMD EPYC).", "r²SCAN+rVV10 single point of a slab in our DFT code (106 atoms): 331 s on 60 vCPUs (AMD EPYC).", "r²SCAN+rVV10 single point of a slab in our DFT code (70 atoms): 156 s on 16 vCPUs (AMD EPYC).", "r²SCAN+rVV10 relaxation of a slab in our DFT code (36 atoms): 88 s on 16 vCPUs (AMD EPYC).", "r²SCAN+rVV10 single point of a slab in our DFT code (36 atoms): 65 s on 16 vCPUs (Intel Xeon)."]}